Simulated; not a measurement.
{"material": "P-3m1 Sb₂Te(0001) on F-43m BAs(111)B", "family": "metals on semiconductors and insulators", "design": {"substrate": "BAs", "film": "Sb2Te", "fit": 1}, "method": "One abrupt interface between two stoichiometric slabs in vacuum, at 0 K, with the film strained to the substrate. Indices are on the axes of each space group's standard setting. Each crystal was relaxed beforehand in r²SCAN+rVV10 in VASP. The learned potential PET-MAD ranked its faces and endings, and with D3 chose the arrangement, and but for magnetic metals and some other magnets set the film's thinning and inner displacements and each slab's far face, which DFT holds as they are. r²SCAN+rVV10 in our DFT code (PAW, 480 eV, dipole correction) relaxed up to 6 Å on each side of the interface, and the same atoms of each slab alone, for up to three pairs of endings. The values are those of the pair whose joined cell has the lowest energy in that DFT, once their unlike far faces are allowed for. The joined cells have the same atoms, and what one far face costs more than another is taken from single points of the same method, on slabs as wide as one repeat of the ending, which have those far faces, as the potential relaxed them, under the same top. A pair whose interface has other shares of the elements can't be compared in that way. It is placed by its work of separation less the cost of its two cuts, which is the potential's with the bare slabs' gain in DFT taken off, against a pair that differs from it in nothing else, and where two do, against the one that puts it further forward. Band edges are those of the unstrained bulk crystals in HSE06, plus any spin–orbit shift, lined up by the atoms' potentials in each slab's middle, and followed to the interface along any field there. The spin–orbit shifts of BAs are from r²SCAN in VASP.", "check_against_measurements": {"summary": "The barriers were compared with published measurements on 249 pairs, whatever face was measured and with a pair's two barriers related by its measured gap, and were 0.45 eV off for electrons and 0.53 for holes (root mean square), with the largest misses on wide gaps. Their differences between two substrates under one metal beat predicting none, though for electrons only narrowly without the gaps of over 5 eV, but those between two metals on one substrate didn't: they were 0.44 eV off against 0.38, though 70% of those measured at 0.2 eV or more had the right sign. The works were compared with those of 62 pairs, mostly from liquid drops on ceramics or glass and then raised by 28% (the median by which the solid metals' calculated surface energies exceed their liquids' measured surface tensions), and were 0.76 J/m² too high on average, most of all on nitrides, SiC and diamond, and their differences were worse than predicting none (1.04 against 0.54 J/m²). The dipole is unchecked. Where two metals' barriers were calculated to differ by 0.65 eV or more, the measured difference was typically a third of that, so a ranking of metals is the calculation's, and may not hold in real contacts. The 25 electron barriers that were calculated at 0.6 eV or less, with 1.5 eV or more for holes, were 0.5 eV too low on average. About a fifth of the library was added after this comparison: most of its magnets, ordered alloys and semimetals, every crystal of over 24 atoms, and those with Pr, Nd or a noble gas. Eleven electron barriers with those metals, seven of them Cr's, were then 0.77 eV off, or 0.43 without Cr on BN, which was 2.2 eV too low. Three more were stopped unfinished.", "properties": {"electron barrier": {"bar": "missed, with an error in a change of substrate of 0.63 eV, against a bar of 0.40 and 1.31 for predicting no change", "least_change_taken_as_resolved": "0.65 eV"}, "hole barrier": {"bar": "missed, with an error in a change of substrate of 0.80 eV, against a bar of 0.40 and 1.71 for predicting no change", "least_change_taken_as_resolved": "0.8 eV"}}, "failed": {"a barrier's change between two metals on one substrate": "an error of 0.44 eV, against a bar of 0.40 and 0.38 for predicting no change", "work of separation": "an error in a change of 1.04 J/m², against a bar of 0.45 and 0.54 for predicting no change"}}, "known_limit": "Against measurements of liquid metals on crystals with a gap, this method's works of separation did worse than predicting no change. They are those of ideal, clean faces, and can be many times the measured ones, above all on diamond, SiC and nitrides. Our DFT code often warns that a k-mesh, which is shifted off Γ, lacks the crystal's symmetry. For 107 bulk crystals with that warning, the HSE06 gaps were within 0.1 eV of VASP's. Its effect on the slabs is untested.", "warnings": ["Nothing tests how far the two crystals would react in time, or whether this interface could be grown. Other faces, endings or oxygen contents can give very different values."], "caution": "Some of these results are doubtful; see the notes after them.", "substrate": {"formula": "BAs", "space_group": "F-43m", "lattice_lengths_A": [4.78, 4.78, 4.78], "face": "(111)B", "cells_in_the_ending": 4, "outer_planes_before_relaxing": "B, As₄ at 2.1 Å, B₄ at 2.8 Å", "on_the_relaxed_bare_face": "each element's outermost atom lies at a depth of 0.0 Å for B and 0.5 Å for As", "hse06_gap_eV": 1.75, "r2scan_rvv10_gap_without_spin_orbit_coupling_eV": 1.34, "spin_orbit_coupling_included": true, "bare_ionisation_energy_eV": 5.31, "bare_electron_affinity_eV": 3.56}, "film": {"formula": "Sb2Te", "space_group": "P-3m1", "lattice_lengths_A": [4.316, 4.316, 17.768], "face": "(0001)", "cells_in_the_ending": 1, "outer_planes_before_relaxing": "Sb, Sb at 1.5 Å", "on_the_relaxed_bare_face": "each element's outermost atom lies at a depth of 0.0 Å for Sb and 7.7 Å for Te", "note": "The lattice lengths are the unstrained crystal's, and the bare levels the strained film's.", "bare_work_function_eV": 4.6}, "fit": "7 cells of Sb₂Te(0001) on 12 of BAs(111)B, with [5-4-10] along [1-21], in 118.7 Å² and 255 atoms; the film is strained by +2.5% and +2.5% in the plane and −3.8% along its normal", "values": {"electron_barrier_eV": 1.43, "hole_barrier_eV": 0.32, "work_of_separation_J_per_m2": 0.58, "shortest_distance_across_A": 2.17, "interface_dipole_eV": -0.39}, "standard_errors": {"electron_barrier_eV": 0.07, "hole_barrier_eV": 0.07, "interface_dipole_eV": 0.07}, "definitions": {"electron_barrier_eV": "The substrate's conduction edge less the Fermi level.", "hole_barrier_eV": "The Fermi level less the substrate's valence edge.", "work_of_separation_J_per_m2": "The energy to part the interface into two relaxed slabs, with the film still strained.", "shortest_distance_across_A": "The shortest distance between an atom of the substrate and one of the film.", "interface_dipole_eV": "How far joining raises the film's levels against the substrate's, from where a common vacuum level puts them.", "standard_errors": "Rough allowances for tied endings, a field in a slab, charge in r²SCAN's bands or a semimetal's gap on the k-mesh. They aren't statistical, and leave out the method's own error."}, "search": ["the learned potential PET-MAD, with D3's dispersion, relaxed 64 placings of 4 pairs of endings, and has a work of separation of 0.76 J/m² for this one", "BAs(111)B is made neutral by a partly filled outer plane, and ends, before relaxing and in 4 cells of its face, in B, As₄ at 2.1 Å, B₄ at 2.8 Å", "Sb₂Te ends, before relaxing and in one cell of its face, in Sb, Sb at 1.5 Å"], "other_endings": ["in the same DFT with BAs ending in As₃, B₄ at 0.7 Å, As₄ at 2.8 Å, which ranks 0.11 J/m² behind: electron barrier 1.55 eV, hole barrier 0.20 eV and work of separation 0.52 J/m², with Sb–As nearest across (its joined cell's furthest atom, of B, moved 0.91 Å; less sure, for charge in r²SCAN's own bands and states deep in a bare slab's gap)", "in the same DFT with Sb₂Te ending in Te, Sb at 1.7 Å, which ranks 0.32 J/m² behind: electron barrier 1.60 eV, hole barrier 0.15 eV, dipole −0.41 eV and work of separation 0.27 J/m², with a bare work function of 4.76 eV for Sb₂Te and Te–B nearest across (its joined cell's furthest atom, of Te, moved 1.18 Å; less sure, for a field in a slab, states deep in a bare slab's gap and a rearranged bare slab)"], "bonding": "shortest distance across 2.17 Å (Sb–B, the film's atom first); contacts within 1.17 times their covalent radii and 0.7 Å of both atoms' shortest: Sb–B 6.7 per nm² at 2.17–2.34 Å, Sb–As 5.9 per nm² at 2.76–3.01 Å", "structure": {"cell_A": [[0.0, 11.71, 0.0], [-10.141, -5.855, 0.0], [0.0, 0.0, 50.4]], "symbols": "B B B As As As As B B B B As As As As B B B B As As As As B B B B As As As As B B B B As As As As B B B B As As As As B B B B As As As As B B B B As As As As B B B B As As As As B B B B As As As As B B B B As As As As B B B B As As As As B B B B As As As As B B B B As As As As B B B B As As As As B B B B As As As As B B B B As As As As B B B B As As As As B B B B As As As As B B B B As As As As B B B B As As As As B B B B As As As As B B B B As As As As B B B B As As As As B Te Sb Te Sb Te Sb Sb Sb Sb Te Sb Te Sb Te Sb Sb Sb Sb Te Sb Te Sb Te Sb Sb Sb Sb Te Sb Te Sb Te Sb Sb Sb Sb Te Sb Te Sb Te Sb Sb Sb Sb Te Sb Te Sb Te Sb Sb Sb Sb Te Sb Te Sb Te Sb Sb Sb Sb", "substrate_atoms": 192, "positions_from_the_learned_potential_A": [[-6.69, 3.87, 6.76], [-5.07, 1.06, 6.76], [-3.44, 3.87, 6.76], [-3.27, 1.89, 6.9], [-5.07, 5.02, 6.9], [-6.87, 1.89, 6.9], [-8.45, 4.88, 6.96], [-5.07, 4.89, 9.05], [-3.37, 1.95, 9.05], [-8.45, 4.88, 9.1], [-6.76, 1.95, 9.05], [-8.45, 2.93, 9.75], [-6.76, 0.0, 9.75], [-5.07, 2.93, 9.74], [-3.37, 0.0, 9.75], [-6.76, 0.0, 11.81], [-8.45, 2.93, 11.81], [-3.38, 0.0, 11.81], [-5.07, 2.93, 11.81], [-6.76, 3.9, 12.5], [-5.07, 0.98, 12.5], [-3.38, 3.9, 12.5], [-1.69, 0.98, 12.5], [-5.07, 0.98, 14.57], [-6.76, 3.9, 14.57], [-1.69, 0.98, 14.57], [-3.38, 3.9, 14.57], [-5.07, 4.88, 15.26], [-3.38, 1.95, 15.26], [-8.45, 4.88, 15.26], [-6.76, 1.95, 15.26], [-3.38, 1.95, 17.33], [-5.07, 4.88, 17.33], [-6.76, 1.95, 17.33], [-8.45, 4.88, 17.33], [-6.76, 0.0, 18.02], [-8.45, 2.93, 18.02], [-3.38, 0.0, 18.02], [-5.07, 2.93, 18.02], [-8.45, 2.93, 20.09], [0.0, 0.0, 20.09], [-5.07, 2.93, 20.09], [-6.76, 5.85, 20.09], [-5.07, 0.98, 20.78], [-6.76, 3.9, 20.78], [-1.69, 0.98, 20.78], [-3.38, 3.9, 20.78], [-6.76, 3.89, 22.85], [-5.07, 0.97, 22.85], [-3.38, 3.9, 22.85], [-1.7, 0.97, 22.84], [-3.39, 1.95, 23.55], [-5.07, 4.87, 23.53], [-6.76, 1.94, 23.53], [-8.45, 4.88, 23.53], [-5.07, 4.86, 25.6], [-3.37, 1.96, 25.64], [-8.44, 4.9, 25.61], [-6.77, 1.9, 25.6], [-8.43, 2.95, 26.26], [-10.14, -5.82, 26.28], [-5.1, 2.89, 26.31], [-6.73, 5.88, 26.28], [-5.25, 3.03, 28.36], [-10.07, -1.99, 6.76], [-8.45, -4.8, 6.76], [-6.82, -1.98, 6.76], [-6.65, 7.75, 6.9], [-8.45, -0.84, 6.9], [-0.11, 1.89, 6.9], [-1.69, 4.88, 6.96], [-8.45, -0.97, 9.05], [-6.75, 7.8, 9.05], [-1.69, 4.88, 9.1], [-0.0, 1.95, 9.05], [-1.69, 2.93, 9.75], [-0.0, 0.0, 9.75], [-8.45, -2.92, 9.74], [-6.75, 5.86, 9.75], [0.0, 0.0, 11.81], [-1.69, 2.93, 11.81], [-6.76, 5.85, 11.81], [-8.45, -2.93, 11.81], [-10.14, -1.95, 12.5], [-8.45, 6.83, 12.5], [-6.76, -1.95, 12.5], [-5.07, 6.83, 12.5], [-8.45, 6.83, 14.57], [0.0, 3.9, 14.57], [-5.07, 6.83, 14.57], [-6.76, -1.95, 14.57], [-8.45, -0.98, 15.26], [-6.76, -3.9, 15.26], [-1.69, 4.88, 15.26], [-10.14, -3.9, 15.26], [-6.76, 7.81, 17.33], [-8.45, -0.98, 17.33], [0.0, 1.95, 17.33], [-1.69, 4.88, 17.33], [0.0, 0.0, 18.02], [-1.69, 2.93, 18.02], [-6.76, 5.85, 18.02], [-8.45, -2.93, 18.02], [-1.69, 2.93, 20.09], [-3.38, 5.85, 20.09], [-8.45, -2.93, 20.09], [0.0, 5.85, 20.09], [-8.45, 6.83, 20.78], [0.0, 3.9, 20.78], [-5.07, 6.83, 20.78], [-6.76, -1.95, 20.78], [-0.0, 3.9, 22.84], [-8.46, -4.88, 22.83], [-6.77, -1.95, 22.84], [-5.06, 6.82, 22.84], [-6.76, 7.8, 23.46], [-8.46, -0.97, 23.56], [-0.01, 1.95, 23.51], [-1.69, 4.88, 23.53], [-8.42, -0.97, 25.65], [-6.74, 7.78, 25.47], [-1.7, 4.86, 25.59], [-0.02, 1.95, 25.56], [-1.68, 2.93, 26.35], [-3.38, 5.81, 26.33], [-8.43, -2.98, 26.2], [-0.03, 5.86, 26.29], [-8.21, -3.38, 28.16], [-3.31, 9.72, 6.76], [-1.69, 6.91, 6.76], [-0.06, 9.73, 6.76], [-10.03, 1.89, 6.9], [-1.69, -0.84, 6.9], [-3.49, 7.74, 6.9], [-5.07, -0.97, 6.96], [-1.69, -0.97, 9.05], [-10.13, 1.95, 9.05], [-5.07, -0.97, 9.1], [-3.38, 7.8, 9.05], [-5.07, 8.78, 9.75], [-3.38, 5.86, 9.75], [-1.69, 8.79, 9.74], [-10.13, 0.0, 9.75], [-3.38, 5.85, 11.81], [-5.07, 8.78, 11.81], [-10.14, -0.0, 11.81], [-1.69, 8.78, 11.81], [-3.38, 9.76, 12.5], [-1.69, 6.83, 12.5], [-10.14, 3.9, 12.5], [-8.45, 0.98, 12.5], [-1.69, 6.83, 14.57], [-3.38, 9.76, 14.57], [-8.45, 0.98, 14.57], [0.0, 9.76, 14.57], [-1.69, -0.98, 15.26], [-0.0, 7.81, 15.26], [-5.07, -0.98, 15.26], [-3.38, 7.81, 15.26], [-10.14, 1.95, 17.33], [-1.69, -0.98, 17.33], [-3.38, 7.81, 17.33], [-5.07, -0.98, 17.33], [-3.38, 5.85, 18.02], [-5.07, 8.78, 18.02], [-10.14, -0.0, 18.02], [-1.69, 8.78, 18.02], [-5.07, -2.93, 20.09], [-6.76, -0.0, 20.09], [-1.69, 8.78, 20.09], [-3.38, 0.0, 20.09], [-1.69, 6.83, 20.78], [-3.38, 9.76, 20.78], [-8.45, 0.98, 20.78], [0.0, 9.76, 20.78], [-3.39, -1.96, 22.86], [-1.69, 6.83, 22.85], [-0.0, 9.76, 22.85], [-8.45, 0.97, 22.85], [-10.13, 1.96, 23.53], [-1.7, -0.97, 23.55], [-3.38, 7.8, 23.56], [-5.09, -0.98, 23.54], [-1.71, -0.95, 25.65], [-0.01, 7.81, 25.61], [-5.12, -0.98, 25.6], [-3.41, 7.78, 25.65], [-5.11, -2.95, 26.29], [-6.77, -0.0, 26.44], [-1.7, 8.81, 26.31], [-3.43, -0.01, 26.28], [-1.47, 8.73, 28.29], [-5.08, 4.67, 43.64], [-3.15, 6.34, 42.02], [-5.56, 7.18, 40.1], [-5.07, 4.67, 38.23], [-3.14, 6.34, 36.6], [-5.55, 7.18, 34.18], [-5.05, 4.74, 32.68], [-3.27, 6.32, 30.74], [-6.13, 7.43, 28.69], [-0.73, 5.5, 43.64], [-8.94, 1.32, 42.02], [-1.21, 8.01, 40.1], [-0.73, 5.51, 38.23], [-8.94, 1.32, 36.6], [-1.21, 8.01, 34.18], [-0.87, 5.53, 32.61], [-8.79, 1.37, 30.6], [-0.87, 6.69, 28.85], [-2.18, 1.32, 43.64], [-0.25, 2.99, 42.02], [-2.66, 3.83, 40.1], [-2.18, 1.32, 38.23], [-0.24, 3.0, 36.6], [-2.66, 3.83, 34.18], [-2.14, 1.33, 32.73], [-0.27, 3.18, 30.81], [-3.26, 4.2, 28.76], [-6.52, 0.48, 43.64], [-4.6, 2.16, 42.02], [-7.01, 2.99, 40.1], [-6.52, 0.49, 38.23], [-4.59, 2.16, 36.6], [-7.0, 2.99, 34.18], [-6.49, 0.42, 32.69], [-4.48, 1.89, 30.21], [-7.46, 3.27, 28.81], [-7.97, -3.7, 43.64], [-6.05, -2.03, 42.02], [-8.46, -1.19, 40.1], [-7.97, -3.7, 38.23], [-6.04, -2.02, 36.6], [-8.45, -1.19, 34.18], [-8.07, -3.62, 32.6], [-6.01, -2.13, 30.79], [-8.29, -1.39, 29.33], [-9.42, 3.83, 43.64], [-7.49, 5.5, 42.02], [-9.9, -5.37, 40.1], [-9.42, 3.83, 38.23], [-7.49, 5.51, 36.6], [-9.9, -5.37, 34.18], [-9.37, 3.79, 32.67], [-7.68, 5.59, 30.54], [-9.79, -4.94, 28.91], [-3.63, 8.85, 43.64], [-1.7, 10.52, 42.02], [-4.11, -0.35, 40.1], [-3.62, 8.85, 38.23], [-1.69, 10.52, 36.6], [-4.11, -0.35, 34.18], [-3.58, 8.85, 32.73], [-1.65, 10.15, 29.93], [-4.09, -0.57, 28.9]], "relaxed_positions_A": [[-6.69, 3.87, 6.76], [-5.07, 1.06, 6.76], [-3.44, 3.87, 6.76], [-3.27, 1.89, 6.9], [-5.07, 5.02, 6.9], [-6.87, 1.89, 6.9], [-8.45, 4.88, 6.96], [-5.07, 4.89, 9.05], [-3.37, 1.95, 9.05], [-8.45, 4.88, 9.1], [-6.76, 1.95, 9.05], [-8.45, 2.93, 9.75], [-6.76, 0.0, 9.75], [-5.07, 2.93, 9.74], [-3.37, 0.0, 9.75], [-6.76, 0.0, 11.81], [-8.45, 2.93, 11.81], [-3.38, 0.0, 11.81], [-5.07, 2.93, 11.81], [-6.76, 3.9, 12.5], [-5.07, 0.98, 12.5], [-3.38, 3.9, 12.5], [-1.69, 0.98, 12.5], [-5.07, 0.98, 14.57], [-6.76, 3.9, 14.57], [-1.69, 0.98, 14.57], [-3.38, 3.9, 14.57], [-5.07, 4.88, 15.26], [-3.38, 1.95, 15.26], [-8.45, 4.88, 15.26], [-6.76, 1.95, 15.26], [-3.38, 1.95, 17.33], [-5.07, 4.88, 17.33], [-6.76, 1.95, 17.33], [-8.45, 4.88, 17.33], [-6.76, 0.0, 18.02], [-8.45, 2.93, 18.02], [-3.38, 0.0, 18.02], [-5.07, 2.93, 18.02], [-8.45, 2.93, 20.09], [0.0, 0.0, 20.09], [-5.07, 2.93, 20.09], [-6.76, 5.85, 20.09], [-5.07, 0.98, 20.78], [-6.76, 3.9, 20.78], [-1.69, 0.98, 20.78], [-3.38, 3.9, 20.78], [-6.76, 3.9, 22.85], [-5.07, 0.97, 22.85], [-3.38, 3.9, 22.85], [-1.7, 0.98, 22.85], [-3.39, 1.95, 23.55], [-5.07, 4.87, 23.54], [-6.76, 1.94, 23.54], [-8.45, 4.89, 23.53], [-5.08, 4.86, 25.6], [-3.37, 1.96, 25.64], [-8.43, 4.91, 25.6], [-6.77, 1.9, 25.6], [-8.43, 2.95, 26.25], [-10.12, -5.82, 26.27], [-5.1, 2.9, 26.29], [-6.74, 5.88, 26.29], [-5.25, 3.06, 28.35], [-10.07, -1.99, 6.76], [-8.45, -4.8, 6.76], [-6.82, -1.98, 6.76], [-6.65, 7.75, 6.9], [-8.45, -0.84, 6.9], [-0.11, 1.89, 6.9], [-1.69, 4.88, 6.96], [-8.45, -0.97, 9.05], [-6.75, 7.8, 9.05], [-1.69, 4.88, 9.1], [-0.0, 1.95, 9.05], [-1.69, 2.93, 9.75], [-0.0, 0.0, 9.75], [-8.45, -2.92, 9.74], [-6.75, 5.86, 9.75], [0.0, 0.0, 11.81], [-1.69, 2.93, 11.81], [-6.76, 5.85, 11.81], [-8.45, -2.93, 11.81], [-10.14, -1.95, 12.5], [-8.45, 6.83, 12.5], [-6.76, -1.95, 12.5], [-5.07, 6.83, 12.5], [-8.45, 6.83, 14.57], [0.0, 3.9, 14.57], [-5.07, 6.83, 14.57], [-6.76, -1.95, 14.57], [-8.45, -0.98, 15.26], [-6.76, -3.9, 15.26], [-1.69, 4.88, 15.26], [-10.14, -3.9, 15.26], [-6.76, 7.81, 17.33], [-8.45, -0.98, 17.33], [0.0, 1.95, 17.33], [-1.69, 4.88, 17.33], [0.0, 0.0, 18.02], [-1.69, 2.93, 18.02], [-6.76, 5.85, 18.02], [-8.45, -2.93, 18.02], [-1.69, 2.93, 20.09], [-3.38, 5.85, 20.09], [-8.45, -2.93, 20.09], [0.0, 5.85, 20.09], [-8.45, 6.83, 20.78], [0.0, 3.9, 20.78], [-5.07, 6.83, 20.78], [-6.76, -1.95, 20.78], [0.0, 3.91, 22.85], [-8.45, -4.88, 22.84], [-6.77, -1.95, 22.84], [-5.06, 6.82, 22.84], [-6.75, 7.81, 23.49], [-8.46, -0.97, 23.56], [-0.01, 1.96, 23.52], [-1.69, 4.88, 23.53], [-8.41, -0.96, 25.66], [-6.73, 7.79, 25.51], [-1.7, 4.86, 25.6], [-0.01, 1.96, 25.57], [-1.69, 2.94, 26.35], [-3.38, 5.81, 26.3], [-8.43, -2.96, 26.21], [-0.03, 5.86, 26.29], [-8.24, -3.34, 28.19], [-3.31, 9.72, 6.76], [-1.69, 6.91, 6.76], [-0.06, 9.73, 6.76], [-10.03, 1.89, 6.9], [-1.69, -0.84, 6.9], [-3.49, 7.74, 6.9], [-5.07, -0.97, 6.96], [-1.69, -0.97, 9.05], [-10.13, 1.95, 9.05], [-5.07, -0.97, 9.1], [-3.38, 7.8, 9.05], [-5.07, 8.78, 9.75], [-3.38, 5.86, 9.75], [-1.69, 8.79, 9.74], [-10.13, 0.0, 9.75], [-3.38, 5.85, 11.81], [-5.07, 8.78, 11.81], [-10.14, 0.0, 11.81], [-1.69, 8.78, 11.81], [-3.38, 9.76, 12.5], [-1.69, 6.83, 12.5], [-10.14, 3.9, 12.5], [-8.45, 0.98, 12.5], [-1.69, 6.83, 14.57], [-3.38, 9.76, 14.57], [-8.45, 0.98, 14.57], [0.0, 9.76, 14.57], [-1.69, -0.98, 15.26], [0.0, 7.81, 15.26], [-5.07, -0.98, 15.26], [-3.38, 7.81, 15.26], [-10.14, 1.95, 17.33], [-1.69, -0.98, 17.33], [-3.38, 7.81, 17.33], [-5.07, -0.98, 17.33], [-3.38, 5.85, 18.02], [-5.07, 8.78, 18.02], [-10.14, 0.0, 18.02], [-1.69, 8.78, 18.02], [-5.07, -2.93, 20.09], [-6.76, 0.0, 20.09], [-1.69, 8.78, 20.09], [-3.38, 0.0, 20.09], [-1.69, 6.83, 20.78], [-3.38, 9.76, 20.78], [-8.45, 0.98, 20.78], [0.0, 9.76, 20.78], [-3.39, -1.95, 22.86], [-1.69, 6.83, 22.86], [-0.0, 9.77, 22.85], [-8.45, 0.97, 22.85], [-10.14, 1.96, 23.54], [-1.69, -0.97, 23.55], [-3.38, 7.8, 23.56], [-5.08, -0.98, 23.53], [-1.7, -0.95, 25.64], [-0.01, 7.81, 25.63], [-5.11, -0.97, 25.59], [-3.41, 7.79, 25.66], [-5.1, -2.92, 26.3], [-6.75, -0.01, 26.45], [-1.71, 8.81, 26.31], [-3.42, -0.01, 26.25], [-1.47, 8.71, 28.3], [-5.03, 4.63, 43.77], [-3.1, 6.3, 42.15], [-5.51, 7.14, 40.23], [-5.02, 4.63, 38.36], [-3.09, 6.31, 36.72], [-5.5, 7.14, 34.31], [-4.98, 4.69, 32.79], [-3.21, 6.32, 30.71], [-6.19, 7.44, 28.76], [-0.68, 5.47, 43.77], [-8.89, 1.28, 42.15], [-1.16, 7.98, 40.23], [-0.68, 5.47, 38.36], [-8.89, 1.29, 36.72], [-1.16, 7.98, 34.31], [-0.77, 5.49, 32.79], [-8.67, 1.35, 30.57], [-0.83, 6.69, 28.9], [-2.13, 1.28, 43.77], [-0.2, 2.96, 42.15], [-2.61, 3.8, 40.23], [-2.13, 1.29, 38.36], [-0.19, 2.96, 36.72], [-2.61, 3.79, 34.31], [-2.08, 1.29, 32.83], [-0.28, 3.19, 30.89], [-3.34, 4.22, 28.79], [-6.48, 0.45, 43.77], [-4.55, 2.12, 42.15], [-6.96, 2.96, 40.23], [-6.47, 0.45, 38.36], [-4.54, 2.12, 36.72], [-6.95, 2.96, 34.31], [-6.46, 0.42, 32.81], [-4.48, 1.8, 30.13], [-7.45, 3.34, 28.8], [-7.92, -3.73, 43.77], [-6.0, -2.06, 42.15], [-8.41, -1.22, 40.23], [-7.92, -3.73, 38.36], [-5.99, -2.06, 36.72], [-8.4, -1.22, 34.31], [-8.04, -3.68, 32.75], [-5.9, -2.16, 30.82], [-8.27, -1.41, 29.49], [-9.37, 3.79, 43.77], [-7.44, 5.47, 42.15], [-9.86, -5.4, 40.23], [-9.37, 3.8, 38.36], [-7.44, 5.47, 36.72], [-9.85, -5.41, 34.31], [-9.37, 3.76, 32.8], [-7.76, 5.66, 30.49], [-9.89, -4.83, 28.92], [-3.58, 8.81, 43.77], [-1.65, 10.48, 42.15], [-4.06, -0.39, 40.23], [-3.58, 8.82, 38.36], [-1.64, 10.49, 36.72], [-4.06, -0.39, 34.31], [-3.57, 8.8, 32.86], [-1.65, 10.12, 29.95], [-4.12, -0.68, 28.86]], "largest_force_eV_per_A": 0.044}, "notes_on_the_results": {"warnings": ["The slab of BAs carries a field, by which its levels are put 0.33 eV higher at the interface than in its middle. The values are less sure for that.", "Alone, the slab of BAs has states deep in its gap, as a face that isn't fully reconstructed does. Its bare levels, the dipole and the work may therefore be far from a real surface's, and so may the line-up where the crystals hardly bond.", "Sb₂Te has few states at its Fermi level, which its faces, strain or doping can therefore move, and it's calculated without spin–orbit coupling. On this k-mesh its slab shows a gap of 0.14 eV, within which that level is unsure, and the standard errors allow half of it.", "The joined cell has rearranged, moving an atom of Sb in Sb₂Te by 1.3 Å, and another search could end elsewhere.", "Alone, the slab of BAs has rearranged, moving an atom of B by 2.4 Å. Its bare levels are that slab's, and the work is measured against it.", "The pairs of endings don't all have the same shares of the elements at their interfaces. Between those that differ, the true order depends on the elements' chemical potentials, which the ranking leaves out.", "The comparison with measurements ranked the pairs of endings by their works of separation less the learned potential's costs of cutting their faces, and wasn't repeated with this ranking."]}, "run_times": ["structure search with the learned potential PET-MAD and D3 (255 atoms): 1,233 s on 16 vCPUs (AMD EPYC).", "r²SCAN+rVV10 potentials and edges of a bulk crystal in our DFT code (2 atoms): 4 s on 16 vCPUs (AMD EPYC).", "HSE06 band edges of a bulk crystal in our DFT code (2 atoms): 8 s on 16 vCPUs (Intel Xeon).", "r²SCAN+rVV10 relaxation of a slab in our DFT code, 7 runs (63 to 255 atoms): 20 to 1,159 s each on 16 vCPUs (AMD EPYC, Intel Xeon).", "r²SCAN+rVV10 single point of a slab in our DFT code, 3 runs (255 atoms): 494 to 858 s each on 60 vCPUs (AMD EPYC, Intel Xeon).", "r²SCAN+rVV10 single point of a slab in our DFT code, 4 runs (63 to 192 atoms): 48 to 435 s each on 16 vCPUs (AMD EPYC, Intel Xeon).", "r²SCAN+rVV10 single points of two or three slabs that differ in their far faces, for the ranking, in our DFT code (64 to 72 atoms): 138 s on 16 vCPUs (Intel Xeon).", "HSE06 band edges of BAs, at listed points and over the zone, in our DFT code (2 atoms): 9 s on 16 vCPUs (AMD EPYC)."]}